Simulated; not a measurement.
{"property": "segregation of a dopant, solute or vacancy to a planar fault", "host": "InAs", "host_structure": "zinc-blende", "fault": "antiphase boundary on (1 1 0)", "guest": "Si on a site of In, at a charge of +1", "series": ["Guests on sites of In at the antiphase boundary on (1 1 0) in zinc-blende InAs"], "definition": "A segregation energy is that of the cell with the guest at a site, less that with it at the reference, 7.5 Å from the fault's middle. A negative one means that the fault binds the guest. The two elements change places across the boundary, so that as built like atoms bond, as many of each. As the clean fault relaxed, its two sides moved 0.6 Å sideways from the ideal structure's. The cell has a uniform background of opposite charge, and no free carriers. The record is for this charge alone, which needn't be the stable one.", "method": "r²SCAN, with plane waves and PAW, in a fixed periodic cell of 128 sites, in which the faults lie 17 Å apart and the guest 10.6 Å from its images. The learned potential PET-MAD, which knows no charge, relaxed 16 starts, with the guest or its neighbours pushed off each site. r²SCAN relaxed every atom, from each ideal site, shaken and without symmetry. The plane waves faded out smoothly about a cutoff of 390 eV, with Gaussian smearing of 0.01 eV, and energies are taken to zero width. The k-mesh was 2×2×1, shifted off Γ. The DFT code's search for lower electronic states ran on each final structure, and included magnetic ones. HSE06 and PBEsol repeated the main sites as single points on r²SCAN's structures, at 300 and 300 eV. The structures were scaled by 0.996 for PBEsol, which brings the pure host to that functional's own volume. There is no spin–orbit coupling, and no vibration or temperature. Neighbours are listed out to 3.23 Å, or to 1.22 times the nearest one's distance if that is more.", "known_errors": "No segregation energy has been checked against a measurement. Wider or longer cells moved ten guests' energies by 0.003 eV (3%) on average, and at most by 0.019. A search with about three times the starts, and harder shakes, changed one of 32 cases drawn at random by over 0.01 eV: an interstitial H, by 0.08. None of those guests had a lone pair.", "doubts": ["Some of these results are doubtful; see the notes after them."], "segregation_energy_on_the_site_nearest_the_fault's_middle_eV": {"r2SCAN": -0.201, "HSE06": -0.217, "PBEsol": -0.135}, "agreement": "The methods agree on the sign. They span 0.082, or 44% of their mean size.", "sites": [{"height_ang": -1.04, "segregation_energy_eV": {"r2SCAN": -0.201, "HSE06": -0.217, "PBEsol": -0.135}, "r2SCAN": {"without_the_guest": {"neighbours_ang": "1 As at 2.645, 2 As at 2.674, 1 In at 2.766", "bader_charge_e": 0.59}, "neighbours_ang": "1 As at 2.405, 2 As at 2.456, 1 In at 2.678", "move_off_the_site_ang": 0.05, "bader_charge_e": 0.66, "gap_on_a_mesh_that_misses_the_band_edges_eV": 0.92}}, {"height_ang": -3.22, "segregation_energy_eV": {"r2SCAN": 0.106, "HSE06": 0.114, "PBEsol": 0.102}, "r2SCAN": {"without_the_guest": {"neighbours_ang": "2 As at 2.641, 1 As at 2.658, 1 As at 2.696", "bader_charge_e": 0.84}, "neighbours_ang": "2 As at 2.413, 1 As at 2.420, 1 As at 2.478", "move_off_the_site_ang": 0.03, "bader_charge_e": 1.01, "gap_on_a_mesh_that_misses_the_band_edges_eV": 0.98}}, {"height_ang": -5.46, "segregation_energy_eV": {"r2SCAN": -0.077}, "r2SCAN": {"without_the_guest": {"neighbours_ang": "2 As at 2.638, 2 As at 2.645", "bader_charge_e": 0.84}, "neighbours_ang": "1 As at 2.399, 1 As at 2.411, 2 As at 2.425", "move_off_the_site_ang": 0.03, "bader_charge_e": 1.08, "gap_on_a_mesh_that_misses_the_band_edges_eV": 1.08}}, {"height_ang": -7.54, "role": "the reference", "stands_at_eV": 0.0, "r2SCAN": {"without_the_guest": {"neighbours_ang": "3 As at 2.647, 1 As at 2.651", "bader_charge_e": 0.84}, "neighbours_ang": "1 As at 2.412, 1 As at 2.418, 2 As at 2.423", "move_off_the_site_ang": 0.03, "bader_charge_e": 1.07, "gap_on_a_mesh_that_misses_the_band_edges_eV": 1.11}}], "clean_fault_r2SCAN": {"energy_mJ_per_m2": 436, "expansion_along_the_normal_ang": 0.04, "volume_for_each_site_ang3": 28.57}, "perfect_crystal_r2SCAN": {"space_group": "F-43m (216)", "unstrained_cell_to_which_the_indices_refer": {"a_ang": 6.109, "b_ang": 6.109, "c_ang": 6.109, "alpha": 90.0, "beta": 90.0, "gamma": 90.0}, "bulk_modulus_at_fixed_shape_and_sites_GPa": 57, "unstrained_gap_eV": 0.09}, "structures_r2SCAN": {"about": "The atoms are those nearest the guest, in Å from it, with z along the fault's normal.", "cell_ang": [[8.64, -6.109, 0.0], [8.64, 6.109, 0.0], [0.0, 0.0, 34.639]], "at_a_height_of_-1.04_ang": ["Si 0.000 0.000 0.000", "As -0.001 -1.284 -2.033", "As 2.013 1.407 -0.030", "As -2.013 1.407 -0.030", "In 0.000 -1.750 2.027", "As 2.107 2.599 2.133", "As -2.109 2.599 2.133", "In 2.178 -2.893 -2.091", "In -2.179 -2.893 -2.091", "In 4.305 -0.093 0.044", "In -4.305 -0.093 0.044", "In 0.000 0.132 -4.336", "In 2.103 3.143 -2.168", "In -2.104 3.142 -2.167", "As 0.000 -0.484 4.335", "As -2.134 -3.386 2.134", "As 2.132 -3.387 2.135", "In 0.000 4.252 2.123"], "at_the_reference": ["Si 0.000 0.000 0.000", "As 0.000 -1.400 -1.964", "As 0.000 -1.385 1.982", "As -1.982 1.392 -0.044", "As 1.982 1.392 -0.045", "In -2.164 -3.003 2.052", "In 2.164 -3.003 2.052", "In 2.100 3.015 2.106", "In -2.101 3.015 2.106", "In 0.000 0.045 -4.244", "In 4.283 -0.043 0.029", "In -4.283 -0.043 0.029", "In -2.102 3.016 -2.206", "In 2.101 3.016 -2.206", "In 2.168 -3.013 -2.157", "In -2.168 -3.013 -2.157", "In 0.000 0.057 4.302"]}, "notes_on_the_results": {"doubts": ["The two farthest sites differ by 0.077 eV, or 38% of the largest energy near the fault, so the reference is that uncertain."]}, "run_times": ["r²SCAN relaxation of the perfect crystal, in the DFT code (2 atoms): 10 s on 8 vCPUs (AMD EPYC).", "a search of a boundary's structures on the learned potential PET-MAD (32 atoms): 30 s on 16 vCPUs (AMD EPYC).", "r²SCAN relaxation of a fault, with single points of it and of the perfect crystal, in the DFT code (32 atoms): 606 s on 16 vCPUs (AMD EPYC 9755).", "a search of a guest's sites and forms on the learned potential PET-MAD (128 atoms): 39 s on 16 vCPUs (Intel Xeon).", "r²SCAN runs of the wide cell without a guest, in the DFT code, 2 runs (128 atoms): 37 to 507 s each on 16 vCPUs (AMD EPYC 9755, Intel Xeon).", "r²SCAN relaxation and single point of a guest at one site, in the DFT code, 4 runs (128 atoms): 629 to 1,021 s each on 16 vCPUs (Intel Xeon).", "HSE06 single points on r²SCAN's structures, in the DFT code (128 atoms): 1,230 s on 32 vCPUs (Intel Xeon).", "PBEsol search for the perfect crystal's volume, in the DFT code (2 atoms): 4 s on 8 vCPUs (AMD EPYC).", "PBEsol single points on r²SCAN's structures, in the DFT code, 3 runs (128 atoms): 128 to 513 s each on 16 vCPUs (AMD EPYC, Intel Xeon)."]}